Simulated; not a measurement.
{"formula": "FrBrCl3", "space_group": "P1", "property": "effective masses", "method": {"name": "r²SCAN+rVV10 without spin–orbit coupling or phonons, as the bare bands' conductivity masses, averaged over each edge's carriers at 300 K", "program": "The DFT code and BoltzTraP2 26.3.1"}, "notes": ["A carrier's mass is the harmonic mean over directions.", "The distance to the next band is the least at one k-point, among the states within 0.1 eV of the edge.", "Spin–orbit coupling on its heavy atoms can change the masses markedly.", "Values are capped at 50 mₑ. A heavier mass is only rough, and the interpolation's noise can make it far too light.", "Coordinates of k are in the reciprocal axes of the conventional cell.", "The remaining notes are on the crystal's structure and ground state.", "Nearly all the compounds of Fr from which the hull is built are copies of like elements' compounds, so a missing competing phase is likelier than usual.", "The gap of a halide in r²SCAN+rVV10 is typically 25 to 35% too narrow, by our tests."], "caution": "Some of these results are doubtful; see the notes after them.", "structure": {"cell": {"a": 5.451, "b": 7.295, "c": 9.28, "alpha": 83.1, "beta": 91.35, "gamma": 75.03}, "sites": [["Fr", "1a", 0, 0, 0], ["Fr", "1a", 0.4852, 0.5966, 0.518], ["Br", "1a", 0.2244, 0.2987, 0.2644], ["Br", "1a", 0.4963, 0.0795, 0.6776], ["Cl", "1a", 0.1101, 0.3118, 0.6926], ["Cl", "1a", 0.5027, 0.9864, 0.247], ["Cl", "1a", 0.4959, 0.4764, 0.0458], ["Cl", "1a", 0.6869, 0.6148, 0.8961], ["Cl", "1a", 0.9013, 0.8327, 0.6717], ["Cl", "1a", 0.9652, 0.6147, 0.2754]], "relaxed_in": "r²SCAN+rVV10", "starting_structure": "a guess, made by putting other elements into another crystal's structure, with its cell estimated from like compounds, by learned potentials and a fit to DFT's volumes"}, "values": {"electron_mass_mₑ": 0.64, "electron_masses_by_direction_mₑ": {"along [1−10]": 0.21, "at 7° from the normal to the ab plane": "over 50", "at 18° from [110]": "over 50"}, "electron_density_of_states_mass_mₑ": 6.1, "effective_density_of_conduction_states_at_300_K_per_cm3": 3.8e+20, "conduction_bottom_at": "zone-boundary point k = (0, 0.5, 0.5)", "distance_to_the_next_conduction_band_eV": 0.03, "hole_mass_mₑ": 4.2, "hole_masses_by_direction_mₑ": {"at 6° from the normal to the bc plane": 1.7, "at 5° from b": 8.4, "normal to the ab plane": "over 50"}, "hole_density_of_states_mass_mₑ": 6.3, "effective_density_of_valence_states_at_300_K_per_cm3": 4e+20, "valence_top_at": "zone-boundary point k = (0.5, 0.5, 0)", "distance_to_the_next_valence_band_eV": 0.04}, "ground_state": {"method": "r²SCAN+rVV10", "program": "dft", "energy_above_hull_meV_per_atom": 28, "magnetic_order": "none"}, "notes_on_the_results": {"notes": ["Electrons, whose edge lies at the zone-boundary point k = (0, 0.5, 0.5): 0.21 mₑ along [1−10], 78 at 7° from the normal to the ab plane and 110 at 18° from [110], with a harmonic mean of 0.64. Their density-of-states mass, with all bands and valleys, is 6.07 mₑ. At the edge's own wavevector, the next band lies 0.16 eV higher. Among the states within 0.1 eV of the edge, that vertical distance falls to about 0.03 eV.", "Holes, whose edge lies at the zone-boundary point k = (0.5, 0.5, 0): 1.69 mₑ at 6° from the normal to the bc plane, 8.43 at 5° from b and 140 normal to the ab plane, with a harmonic mean of 4.19. Their density-of-states mass, with all bands and valleys, is 6.29 mₑ. At the edge's own wavevector, the next band lies 0.16 eV lower. Among the states within 0.1 eV of the edge, that vertical distance falls to about 0.04 eV."], "on_the_method": {"known_error": "We have no test on bands as narrow as its holes', whose masses depend strongly on the functional, and whose real carriers often hop as small polarons, while in our tests the electrons' masses of 12 semiconductors were 8% off HSE06's."}}, "run_times": {"this_property": ["r²SCAN+rVV10 single point with band energies, 5 runs (10 atoms, 32 k-points): from 55 s (bands at 82 k-points) to 94 s (bands at 320 k-points) on 16 vCPUs (Intel Xeon), summing to 6.1 min.", "r²SCAN+rVV10 single point with band energies (10 atoms, 32 k-points, bands at 2 k-points): 2.0 min on 4 vCPUs (Intel Xeon).", "BoltzTraP2, band interpolation and Boltzmann transport (10 atoms, 8 bands, 612 irreducible k-points): 11 s on 4 vCPUs (AMD EPYC).", "Together these used 1.8 vCPU-hours."]}}